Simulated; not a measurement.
{"material": "R-3m GaGeTe(0001) on R-3m Bi₂Se₃(0001)", "family": "junctions of semiconductors and insulators", "design": {"substrate": "Bi2Se3", "film": "GaGeTe", "fit": 1}, "method": "One abrupt interface between two stoichiometric slabs in vacuum, at 0 K, with the film strained to the substrate. Indices are on the axes of each space group's standard setting. Each crystal was relaxed beforehand in r²SCAN+rVV10 in VASP. The learned potential PET-MAD ranked its faces and endings, and with D3 chose the arrangement, and but for magnetic metals and some other magnets set the film's thinning and inner displacements and each slab's far face, which DFT holds as they are. r²SCAN+rVV10 in our DFT code (PAW, 480 eV, dipole correction) relaxed up to 6 Å on each side of the interface, and the same atoms of each slab alone, for up to three pairs of endings. The values are those of the pair with the highest work of separation less the cost of its two cuts, which is the potential's less what the bare slabs gain in DFT. Band edges are those of the unstrained bulk crystals in HSE06, plus any spin–orbit shift, lined up by the atoms' potentials in each slab's middle, and followed to the interface along any field there. The spin–orbit shifts of Bi₂Se₃ and GaGeTe are HSE06's own, on that build. They're how far the whole zone's edges move, against the mean potential, when the coupling is turned on.", "check_against_measurements": {"summary": "The valence offsets were compared with published measurements on 103 pairs, whatever face was measured, and the conduction offsets on 40, many of them derived from measured gaps. They were 0.91 and 0.93 eV off (root mean square). Half of the valence offsets were within 0.38 eV, but 19 missed by over 1 eV, and the worst by 3.9 eV. Sorted afterwards, those with a face that is said to be made neutral by a partly filled plane, or with a warning of a field, did no better than predicting no change, and those with a gap of over 6 eV were about 1.2 eV off. The work and the dipole are unchecked. About a fifth of the library was added after this comparison: most of its magnets, ordered alloys and semimetals, every crystal of over 24 atoms, and those with Pr, Nd or a noble gas.", "properties": {"valence offset": {"bar": "missed, with a mean error in a change of 0.92 eV, against a bar of 0.35 and 1.76 for predicting no change", "least_change_taken_as_resolved": "0.95 eV"}, "conduction offset": {"bar": "missed, with a mean error in a change of 0.70 eV, against a bar of 0.35 and 1.42 for predicting no change", "least_change_taken_as_resolved": "0.95 eV"}}}, "known_limit": "Our DFT code often warns that a k-mesh, which is shifted off Γ, lacks the crystal's symmetry. For 107 bulk crystals with that warning, the HSE06 gaps were within 0.1 eV of VASP's. Its effect on the slabs is untested.", "warnings": ["Nothing tests how far the two crystals would react in time, or whether this interface could be grown. Other faces, endings or oxygen contents can give very different values."], "caution": "Some of these results are doubtful; see the notes after them.", "substrate": {"formula": "Bi2Se3", "space_group": "R-3m", "lattice_lengths_A": [4.148, 4.148, 29.205], "face": "(0001)", "cells_in_the_ending": 1, "outer_planes_before_relaxing": "Se, Bi at 1.6 Å", "on_the_relaxed_bare_face": "each element's outermost atom lies at a depth of 0.0 Å for Se and 1.5 Å for Bi", "hse06_gap_eV": null, "r2scan_rvv10_gap_without_spin_orbit_coupling_eV": 0.57, "spin_orbit_coupling_included": true, "bare_ionisation_energy_eV": null, "bare_electron_affinity_eV": null}, "film": {"formula": "GaGeTe", "space_group": "R-3m", "lattice_lengths_A": [4.054, 4.054, 35.182], "face": "(0001)", "cells_in_the_ending": 1, "outer_planes_before_relaxing": "Te, Ga at 1.3 Å", "on_the_relaxed_bare_face": "each element's outermost atom lies at a depth of 0.0 Å for Te, 1.2 Å for Ga and 3.6 Å for Ge", "note": "The lattice lengths are the unstrained crystal's, and the bare levels the strained film's.", "hse06_gap_eV": 0.79, "r2scan_rvv10_gap_without_spin_orbit_coupling_eV": 0.51, "spin_orbit_coupling_included": true, "bare_ionisation_energy_eV": 4.68, "bare_electron_affinity_eV": 3.89}, "fit": "1 cell of GaGeTe(0001) on 1 of Bi₂Se₃(0001), with [2-1-10] along [1-210], in 14.9 Å² and 27 atoms; the film is strained by +2.3% and +2.3% in the plane and −1.3% along its normal", "values": {"valence_offset_eV": null, "conduction_offset_eV": null, "work_of_separation_J_per_m2": 0.28, "shortest_distance_across_A": 3.83, "interface_dipole_eV": null, "alignment": null}, "standard_errors": {"valence_offset_eV": null, "conduction_offset_eV": null, "interface_dipole_eV": null}, "definitions": {"valence_offset_eV": "The film's valence edge less the substrate's.", "conduction_offset_eV": "The film's conduction edge less the substrate's.", "work_of_separation_J_per_m2": "The energy to part the interface into two relaxed slabs, with the film still strained.", "shortest_distance_across_A": "The shortest distance between an atom of the substrate and one of the film.", "interface_dipole_eV": "How far joining raises the film's levels against the substrate's, from where a common vacuum level puts them.", "standard_errors": "Rough allowances for tied endings, a field in a slab, charge in r²SCAN's bands or a semimetal's gap on the k-mesh. They aren't statistical, and leave out the method's own error."}, "search": ["the learned potential PET-MAD, with D3's dispersion, relaxed 32 placings, and has a work of separation of 0.33 J/m² for this one", "Bi₂Se₃ ends, before relaxing and in one cell of its face, in Se, Bi at 1.6 Å", "GaGeTe ends, before relaxing and in one cell of its face, in Te, Ga at 1.3 Å"], "other_endings": [], "bonding": "shortest distance across 3.83 Å (Te–Se, the film's atom first); contacts within 1.17 times their covalent radii and 0.7 Å of both atoms' shortest: none", "structure": {"cell_A": [[4.148, 0.0, 0.0], [-2.074, 3.592, 0.0], [0.0, 0.0, 64.0]], "symbols": "Se Bi Se Bi Se Se Bi Se Bi Se Se Bi Se Bi Se Te Ga Ge Ge Ga Te Te Ga Ge Ge Ga Te", "substrate_atoms": 15, "positions_from_the_learned_potential_A": [[0.01, 0.01, 7.5], [2.08, 1.2, 9.04], [0.01, 2.4, 10.98], [-0.0, 0.0, 12.9], [2.07, 1.2, 14.46], [-0.0, 2.39, 17.2], [-0.0, 0.0, 18.76], [2.07, 1.2, 20.7], [-0.0, 2.39, 22.63], [0.0, 0.0, 24.19], [2.07, 1.2, 26.94], [-0.0, 2.39, 28.5], [2.07, 3.59, 30.42], [2.06, 1.19, 32.34], [-0.0, 2.39, 33.89], [-0.01, 2.4, 56.5], [2.06, 1.2, 55.29], [2.06, 1.19, 52.86], [2.06, 3.59, 52.09], [2.06, 3.59, 49.66], [-0.01, 2.39, 48.44], [2.07, 3.58, 44.91], [-0.01, 2.39, 43.69], [-0.01, 2.39, 41.26], [2.07, 1.19, 40.49], [2.07, 1.19, 38.06], [2.07, 3.58, 36.86]], "relaxed_positions_A": [[0.01, 0.01, 7.5], [2.08, 1.2, 9.04], [0.01, 2.4, 10.98], [0.0, 0.0, 12.9], [2.07, 1.2, 14.46], [0.0, 2.39, 17.2], [0.0, 0.0, 18.76], [2.07, 1.2, 20.7], [0.0, 2.39, 22.63], [0.0, 0.0, 24.19], [2.07, 1.2, 26.94], [0.0, 2.39, 28.5], [2.07, 3.59, 30.42], [2.07, 1.19, 32.34], [-0.0, 2.39, 33.89], [-0.01, 2.4, 56.52], [2.06, 1.2, 55.31], [2.06, 1.19, 52.88], [2.06, 3.59, 52.11], [2.06, 3.59, 49.68], [-0.01, 2.39, 48.46], [2.06, 3.59, 44.93], [-0.01, 2.39, 43.71], [-0.01, 2.39, 41.28], [2.06, 1.19, 40.52], [2.07, 1.19, 38.1], [2.07, 3.59, 36.89]], "largest_force_eV_per_A": 0.018}, "notes_on_the_results": {"warnings": ["Over the whole zone, and with spin–orbit coupling, HSE06 leaves Bi₂Se₃ next to no gap, so it has no band edges to line up.", "The comparison with measurements had no search of the whole zone, and took every spin–orbit shift from r²SCAN, so it doesn't test how the edges of GaGeTe are found here."], "why_null": "Values of valence_offset_eV, conduction_offset_eV, interface_dipole_eV, alignment, hse06_gap_eV, bare_ionisation_energy_eV and bare_electron_affinity_eV that aren't known to be sound are left out."}, "run_times": ["structure search with the learned potential PET-MAD and D3 (27 atoms): 52 s on 16 vCPUs (AMD EPYC).", "r²SCAN+rVV10 potentials and edges of a bulk crystal in our DFT code, 2 runs (5 to 6 atoms): 5 to 10 s each on 16 vCPUs (AMD EPYC, Intel Xeon).", "HSE06 band edges of a bulk crystal in our DFT code, 2 runs (5 to 6 atoms): 9 to 15 s each on 16 vCPUs (AMD EPYC).", "r²SCAN+rVV10 relaxation of a slab in our DFT code, 3 runs (12 to 27 atoms): 32 to 45 s each on 16 vCPUs (AMD EPYC, Intel Xeon).", "r²SCAN+rVV10 single point of a slab in our DFT code, 3 runs (12 to 27 atoms): 6 to 21 s each on 16 vCPUs (AMD EPYC).", "HSE06 band edges of Bi₂Se₃, at listed points and over the zone, in our DFT code (5 atoms): 15 s on 16 vCPUs (AMD EPYC).", "HSE06 band edges of Bi₂Se₃ over the zone, without and with spin–orbit coupling, each started from r²SCAN, in our DFT code (5 atoms): 351 s on 16 vCPUs (Intel Xeon).", "HSE06 band edges of GaGeTe, at listed points and over the zone, in our DFT code (6 atoms): 14 s on 16 vCPUs (AMD EPYC).", "HSE06 band edges of GaGeTe over the zone, without and with spin–orbit coupling, each started from r²SCAN, in our DFT code (6 atoms): 75 s on 16 vCPUs (Intel Xeon)."]}